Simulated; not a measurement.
{"property": "binding of a point defect to a dislocation", "host": "Nb", "host_structure": "bcc", "dislocation": "1/2⟨111⟩ 71° mixed dislocation", "burgers_vector": "1/2⟨111⟩, 2.83 Å long", "line": "⟨111⟩", "glide_plane": "{110}", "defect": "Al in place of Nb", "series": ["Substitutes for Nb, and its vacancy, at the 1/2⟨111⟩ 71° mixed dislocation in Nb, by defect", "Al in place of Nb at the dislocations of Nb, by dislocation", "Substitutional Al at the 1/2⟨111⟩ 71° mixed dislocation in bcc elements, by host"], "definition": "The defect's energy in the perfect crystal less that at its best place found at the core, each over the same cell without it, so that a positive value means attraction. The defect is defined by the atoms added and removed, and may take any shape.", "cell": "A periodic cell of 414 atoms, 8.5 Å long along the line, has two straight dislocations of opposite sign. Each lies 19 Å from the nearest other, and the cell was strained to cancel its mean normal stresses across the line, which leaves shear stresses of up to 0.2 GPa. One dislocation takes the defect.", "method": "Plane-wave PAW DFT in our DFT code, at 0 K, with no vibrations or spin–orbit coupling. Every run has a cutoff of 330 eV (the middle of its fade, and below the program's default for many elements) and Gaussian smearing of 0.25 eV. PBEsol relaxed the structures, at its own lattice. The values in r²SCAN and RPBE are single points on those, scaled to each one's own volume. Each supercell's energy follows our DFT code's search for lower electronic states, magnetic ones included. The reference is a perfect supercell of 216 atoms with the same length along the line. Forces are under 0.02 eV/Å, with the atoms over 11 Å across the line from the defect held, on a 1×1×2 k-mesh that is shifted by a quarter step. Half-shifted meshes of 2×2×7 and 3×3×7 in the two cells, run from the same moments with no new search, change PBEsol's binding by +0.08 eV, which is added to each method's value. They also decide between places within 0.08 eV.", "search": "At the core the learned potential PET-MAD made 32 relaxations, from unlike sites and from random leaps. DFT relaxed 4 structures: the lowest of those and some sites picked for their strain or bonding. The perfect crystal was searched likewise, with 1 in DFT.", "known_errors": "This kind of calculation narrowly missed its check against measurements. r²SCAN gave 9 of 13 bindings within a factor of 1.5 (median error 18%), while H in Al, N in Fe, O in Ta and Ag in Al were 36 to 70% too weak. Differences between like cases had 13 of 16 signs right, but a median error of 53%, where 50% was allowed. That covers only the hosts Al, Fe, Ni, Cu, Ag, Ta and W. In a test with embedded-atom potentials, this cell bound a vacancy 14% more strongly in W and 15% more strongly in Fe than a cell over twice as wide. In 5 DFT repeats, a line at least half as long again changed the binding by 0.015 eV (3%) on average. In 11 random cases, a search twice as wide and from another seed changed none by over 0.03 eV (3%). On nine bindings in Al, Cu, Mo and W, eight of them in smaller cells, r²SCAN in VASP differed by 0.012 eV (2%) on average, and by at most 0.035 eV (9%). On 27 in Al, Nb and Ta it differed by 0.029 eV (4%) on average, and most for Fe, whose moments differed too: by 0.12 eV (14%) in Ta, and by 0.23 eV in Nb, where our DFT code found no binding. In 58 tests of r²SCAN, PBEsol and RPBE on small cells, these settings gave forces within 0.5% of those at 600 eV with the default cores.", "binding_energy_eV": {"PBEsol": 0.28, "r²SCAN": 0.31, "RPBE": 0.31}, "agreement": "All find attraction. They span 0.03 eV, or 10% of their mean size.", "by_place": {"about": "PBEsol's binding at each unlike place that it relaxed, on the relaxations' mesh, plus the finer meshes' change of the best place's binding. So the other rows can be 0.1 eV off.", "columns": ["x from the core's middle (Å)", "y", "the clean site's volume (% over the crystal's)", "nearest atoms", "binding (eV)"], "rows": [[1.3, -0.7, -4.1, "12 Nb at 2.60–3.23 Å", 0.28], [14.1, 0.1, -0.1, "14 Nb at 2.83–3.24 Å", 0.0, "between the dislocations"], [1.3, -5.4, -1.7, "14 Nb at 2.78–3.26 Å", -0.05], [1.6, 1.9, 10.0, "12 Nb at 2.79–3.36 Å", -0.16]]}, "structures_in_PBEsol": {"about": "Of the main states. Atoms are given in Å from the guest, with z along the line, and at the core y normal to {110}. The crystal's nearest neighbours are 2.83 Å apart. A Löwdin charge depends on its basis, and suits only a comparison of the two places.", "clean_core": {"atoms_unlike_the_crystal's_by_common_neighbour_analysis_in_2.83_ang_of_line": {"other": 4}}, "at_the_core": {"ang_from_the_core's_middle": 1.5, "side": "the extra half-plane's (compressed)", "clean_site's_Voronoi_volume_percent_over_the_crystal's": -4.1, "nearest_atoms": "12 Nb at 2.60–3.23 Å", "ang_off_its_site": 0.1, "host_atoms_that_moved_over_0.3_bonds": 0, "Lowdin_charge_e": -0.55, "moment_added_to_the_cell_muB": 0.0, "atoms": ["Al 0.00 0.00 0.00", "Nb 2.43 0.35 0.87", "Nb -2.41 0.14 -1.02", "Nb -1.23 -2.31 0.92", "Nb 1.35 -2.20 -1.05", "Nb -0.10 0.10 -2.79", "Nb 0.01 0.07 2.79", "Nb 0.20 2.53 -1.31", "Nb 0.21 2.50 1.48", "Nb -2.33 0.11 1.76", "Nb 2.34 0.32 -1.95", "Nb 1.34 -2.18 1.78", "Nb -1.24 -2.29 -1.91", "Nb -2.86 2.61 0.25", "Nb 3.18 2.75 -0.26"]}, "in_the_perfect_crystal": {"nearest_atoms": "14 Nb at 2.83–3.23 Å", "ang_off_its_site": 0.0, "host_atoms_that_moved_over_0.3_bonds": 0, "Lowdin_charge_e": -0.59, "moment_added_to_the_cell_muB": 0.0, "atoms": ["Al 0.00 0.00 0.00", "Nb 0.00 0.00 2.83", "Nb 0.00 0.00 -2.83", "Nb -1.34 2.33 0.95", "Nb 1.34 -2.33 -0.95", "Nb -2.69 0.00 -0.95", "Nb 2.69 0.00 0.95", "Nb 1.35 2.33 -0.96", "Nb -1.35 -2.33 0.96", "Nb -2.63 0.00 1.86", "Nb 2.63 0.00 -1.86", "Nb 1.32 2.28 1.86", "Nb -1.32 -2.28 -1.86", "Nb -1.32 2.28 -1.87", "Nb 1.32 -2.28 1.87"]}}, "run_times": ["PBEsol relaxation of the host alone in the dipole's cell, with a search for lower electronic states, in our DFT code (414 atoms): 89 s on one H100.", "a search of a defect's sites and shapes, with the learned potential PET-MAD, 2 runs (216 to 414 atoms): 66 to 79 s each on 16 vCPUs (AMD EPYC, Intel Xeon).", "PBEsol relaxation of the defect in the dipole's cell, with a search for lower electronic states, in our DFT code, 4 runs (414 atoms): 81 to 89 s each on one H100.", "PBEsol single point of the host alone in the dipole's cell, on a finer mesh, in our DFT code (414 atoms): 35 s on one H100.", "PBEsol single point of the defect in the dipole's cell, on a finer mesh, in our DFT code (414 atoms): 30 s on one H100.", "r²SCAN single point of the defect in the dipole's cell, with a search for lower electronic states, in our DFT code (414 atoms): 126 s on one H100.", "r²SCAN single point of the host alone in the dipole's cell, with a search for lower electronic states, in our DFT code (414 atoms): 125 s on one H100.", "RPBE single point of the defect in the dipole's cell, with a search for lower electronic states, in our DFT code (414 atoms): 70 s on one H100.", "RPBE single point of the host alone in the dipole's cell, with a search for lower electronic states, in our DFT code (414 atoms): 71 s on one H100.", "PBEsol relaxation of the host alone in the perfect supercell, with a search for lower electronic states, in our DFT code (216 atoms): 707 s on 16 vCPUs (AMD EPYC).", "PBEsol relaxation of the defect in the perfect supercell, with a search for lower electronic states, in our DFT code (216 atoms): 28 s on one H100.", "PBEsol single point of the host alone in the perfect supercell, on a finer mesh, in our DFT code (216 atoms): 22 s on one H200.", "PBEsol single point of the defect in the perfect supercell, on a finer mesh, in our DFT code (216 atoms): 19 s on one H100.", "r²SCAN single point of the defect in the perfect supercell, with a search for lower electronic states, in our DFT code (216 atoms): 41 s on one H100.", "r²SCAN single point of the host alone in the perfect supercell, with a search for lower electronic states, in our DFT code (216 atoms): 1,597 s on 16 vCPUs (AMD EPYC).", "RPBE single point of the defect in the perfect supercell, with a search for lower electronic states, in our DFT code (216 atoms): 26 s on one H100.", "RPBE single point of the host alone in the perfect supercell, with a search for lower electronic states, in our DFT code (216 atoms): 891 s on 16 vCPUs (AMD EPYC)."]}